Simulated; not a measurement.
{"reaction": "Pt(CH3)2(CO)2 + H → Pt(CH2)(CH3)(CO)2 + H2", "what": "Abstraction in the gas: H takes H from C.", "about": "One reaction of two uncharged molecules in the gas. The first is a precursor for atomic layer or chemical vapour deposition, a fragment of one or the product of its earlier exchanges, and the other a co-reactant, etchant, by-product or radical that it may meet. Such reactions run where doses overlap, and are only analogues of those on a surface. The reaction was listed by rule, so the same pair may react faster in another way, and its molecules may never have been made. Each is taken as a monomer, though some, such as BH3 and many of Al's, dimerise. Formulas show which atoms are joined, and no multiple bonds.", "method": {"program": "PySCF 2.15.1, in Gaussian basis sets with density fitting. Elements beyond Kr have scalar-relativistic core potentials, and lighter ones no relativity.", "search": "The learned potential OrbMol-v2 searched each molecule's shapes, conformers and spins. It sought the path from random guesses with the bonds half made, and by drawing the free molecules together, and followed each saddle down on both sides. Isomers of one complex are taken to interconvert freely.", "structures": "The lowest few forms of each molecule and the lowest path's saddles were relaxed in ωB97X-D3(BJ), in def2-TZVP with def2-SVP on C and H. So were that path's intermediates, and the reactants' complex and the deepest one where the potential binds them by over 34 kJ/mol, in one whole spin. That functional also gave the harmonic vibrations (by finite differences), the dipoles, the Mayer bond orders and the Hirshfeld charges, whose free atoms are spherical, spin-restricted Hartree–Fock ones.", "energies": "Single points on those structures in def2-TZVPD, with no counterpoise correction. ωB97M-V is the main method, and each molecule has the spin that is lowest in it. Open shells are unrestricted, and so is a singlet saddle, pair's complex or molecule with a partly filled d shell, where ωB97X-D3(BJ) finds that lower. Those states were tested for stability only in that functional, from which the others start. The d⁰ molecules of Cr, Ru and Os were tested too, unless a doubt says otherwise, but are taken as open shells only where all four functionals prefer that by 8 kJ/mol or more, since exact exchange favours it. Other singlet molecules are restricted and untested. r²SCAN has no exact exchange, and usually puts barriers too low. Spin–orbit coupling is left out, but for the levels of free O, OH and halogen atoms, which are from separate first-order PBE0 runs in our DFT code.", "CCSD(T)": "On restricted Hartree–Fock orbitals with a frozen core, in def2-TZVPP, plus MP2's change on going to def2-QZVPP. It isn't extrapolated to a complete basis. Transition metals' outer s and p shells, and the d shells of Ga to Br and In to I, are correlated in these valence bases with no counterpoise correction, which overbinds their saddles and complexes (by up to 26 kJ/mol, or 39%, in a few tests in MP2).", "thermal_terms": "Ideal gases at 1 bar, of rigid rotors with unscaled harmonic vibrations, each in one conformer. The entropy of modes under about 100 cm⁻¹ is damped by Grimme's formula. All the methods share these terms.", "rates": "Transition-state theory from the free reactants over each saddle, with Eckart's tunnelling. That is in series with their meeting, as hard spheres 5 Å across, and with the products' parting, by detailed balance with such a meeting (or for a single product, with its falling apart at kT/h). They're forward rates, in the limit of high pressure, with any complex in a steady state. An error of 10 kJ/mol changes one eightfold at 300 °C. The shared entropies' error can be tenfold too, and isn't in the spread."}, "known_errors": ["Against measurements on small molecules, ωB97M-V missed three of our five marks. Its reaction enthalpies are off by 7 kJ/mol on average (8%) in 27 cases with no transition metal, which passed, and by 20 (24%) in 14 with one, which missed. Its 16 rates of abstraction are off threefold on average, which passed. Its 12 other rates are off twentyfold, and their changes between like cases by 106%, which missed. The worst are its only two of transition metals: Ti(NMe2)4 with NH3 is ten million times too slow, for no known reason, and Fe(CO)4 with H2, which changes spin, 20,000 times too fast. Its 20 activation energies are off by 7 kJ/mol (42%), which missed. In that order CCSD(T), which lacks that Ti case, is off by 6%, 16%, elevenfold, eightfold and 21%. Four more cases have no calculated rate. Nearly all the rates are of silanes and germanes, and none is of Mo, W, Ru, Rh or Ir, nor of an exchange between centres, a silylation, an addition to an oxo or a transfer of O.", "In 47 random cases with a rate, most of them small, a separate search from other random starts gave one over ten times higher in 1 (2%), by 300,000 times, and over ten times lower in 2.", "DFT refines only the potential's lowest saddle for a stage, unless that fails. "], "molecules": {"Pt(CH3)2(CO)2": {"spin": "singlet", "reacting_bonds": ["C–H 1.10 Å, order 0.95"], "charges_e": ["Pt +0.27", "C -0.26"], "dipole_D": 1.46, "symmetry_number": 2}, "H": {"spin": "doublet", "dipole_D": 0.0, "symmetry_number": 1}, "Pt(CH2)(CH3)(CO)2": {"spin": "doublet", "charges_e": ["Pt +0.25"], "dipole_D": 1.41, "symmetry_number": 1}, "H2": {"spin": "singlet", "reacting_bonds": ["H–H 0.76 Å, order 1.00"], "dipole_D": 0.0, "symmetry_number": 2}}, "reaction_enthalpy_at_298_K_kJ_mol": {"ωB97M-V": -22.4, "PW6B95-D3(BJ)": -26.4, "PBE0-D3(BJ)": -20.8, "r²SCAN-D4": -41.6, "CCSD(T)": -28.0, "range": "20.8 kJ/mol, 75% of their mean size", "signs": "agree"}, "of_which_zero_point_kJ_mol": -7.9, "reaction_entropy_at_298_K_J_mol_K": 15.2, "ωB97M-V_reaction_free_energy_at_1_bar_kJ_mol": {"100 °C": -28.4, "200 °C": -30.5, "300 °C": -32.8, "400 °C": -35.2}, "paths": [{"whole_spin": "doublet", "tries": 312, "path": "The lowest found. A lower one may exist.", "stages": [{"saddle_between": "the reactants' complex and the products' complex, by descents in DFT", "imaginary_mode_cm-1": "1497i", "enthalpy_over_the_free_reactants_at_298_K_kJ_mol": {"ωB97M-V": 29.0, "PW6B95-D3(BJ)": 19.9, "PBE0-D3(BJ)": 15.8, "r²SCAN-D4": -0.9, "CCSD(T)": 28.3, "range": "29.9 kJ/mol, 159% of their mean size", "signs": "too near zero to tell"}, "of_which_zero_point_kJ_mol": -5.8, "entropy_at_298_K_J_mol_K": -94.0, "parting": ["C–H 1.34 Å, order 0.49"], "forming": ["H–H 0.96 Å, order 0.47"], "charge_on_the_first_reactants_atoms_e": 0.04, "spin_on_them": 0.57, "structure_Å": "Pt 0.00 0.00 0.00; C 1.17 -1.60 0.55; H 2.43 -1.12 0.55; H 1.26 -2.40 -0.20; H 1.10 -2.01 1.56; C 0.63 -0.48 -1.93; H 0.34 0.25 -2.71; H 0.20 -1.46 -2.20; H 1.72 -0.57 -1.93; C -1.02 1.46 -0.77; O -1.61 2.29 -1.27; C -0.46 0.24 1.88; O -0.68 0.34 2.99; H 3.36 -0.90 0.56"}]}], "rates": {"°C": [100, 200, 300, 400], "log10_rate_constant_cm3_per_molecule_and_s": {"ωB97M-V": [-14.7, -13.9, -13.4, -13.0], "PW6B95-D3(BJ)": [-13.5, -13.0, -12.6, -12.3], "PBE0-D3(BJ)": [-12.9, -12.5, -12.2, -11.9], "r²SCAN-D4": [-11.0, -10.9, -10.8, -10.8], "CCSD(T)": [-14.6, -13.9, -13.3, -12.9], "range": [3.7, 3.0, 2.6, 2.2]}, "ωB97M-V_log10_chance_per_collision": [-6.1, -5.3, -4.8, -4.4], "ωB97M-V_limited_at_300_°C_by": "a saddle", "ωB97M-V_tunnelling_factor_at_the_highest_saddle": [4.7, 2.6, 1.9, 1.6]}, "run_times": ["search over shapes, conformers and spins, with the learned potential OrbMol-v2, 3 runs (2 to 13 atoms): 12 to 45 s each on 4 vCPUs (AMD EPYC, Intel Xeon).", "ωB97X-D3(BJ) relaxations and vibrations, and single points in four functionals, in PySCF, 2 runs (12 to 13 atoms): 477 to 703 s each on 8 vCPUs (AMD EPYC).", "ωB97X-D3(BJ) relaxations and vibrations, and single points in four functionals, in PySCF, 2 runs (1 to 2 atoms): 3 to 8 s each on 4 vCPUs (AMD EPYC).", "search for a reaction's path, with the learned potential OrbMol-v2, 2 runs (14 atoms): 272 to 486 s each on 16 vCPUs (AMD EPYC).", "ωB97X-D3(BJ) saddle search and vibrations, and single points in four functionals, in PySCF (14 atoms): 2,098 s on 8 vCPUs (AMD EPYC).", "ωB97X-D3(BJ) relaxation of a complex, its vibrations, and single points in four functionals, in PySCF (14 atoms): 1,050 s on 8 vCPUs (AMD EPYC).", "CCSD(T) in a triple-zeta basis, and MP2 in that and a quadruple-zeta one, in PySCF, 2 runs (12 to 14 atoms): 5,492 to 9,232 s each on 32 vCPUs (AMD EPYC, Intel Xeon).", "CCSD(T) in a triple-zeta basis, and MP2 in that and a quadruple-zeta one, in PySCF (13 atoms): 2,012 s on 16 vCPUs (Intel Xeon).", "CCSD(T) in a triple-zeta basis, and MP2 in that and a quadruple-zeta one, in PySCF, 2 runs (1 to 2 atoms): 2 to 4 s each on 4 vCPUs (AMD EPYC)."]}